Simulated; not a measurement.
{"property": "cleavage with guests", "host": "Ru", "host_structure": "hcp", "plane": "(0 0 0 1)", "guest": "Al on Ru sites", "coverage": "7.9 per nm², which is 1 in 2 of the plane's own cells", "series": ["The cleavage of hcp Ru on (0 0 0 1), with guests on Ru sites, 1 in 2 cells", "The cleavage of hcp Ru on (0 0 0 1), with Al on Ru sites"], "definition": "The guests lie in an ordered sheet at the cut. The work of separation is the energy to part the crystal at a cut, per unit area, and so is the sum of the two new faces' energies. The rigid one moves the two sides apart with no atom relaxed, and the traction is its slope with the opening. The relaxed work's change for each guest is the guest's energy on the new face less that in the crystal, which is the segregation energy in Rice and Wang's theory of embrittlement. A negative one weakens the crystal. The number of guests is fixed, as in a fast fracture, and every cell is neutral. The relaxed work takes them from their lowest form in the crystal to their lowest on a face, and the rigid one parts the crystal as it has relaxed around them. The rigid values are those of one cut. The cut one layer further along, or one that leaves the guests on the other half, can be weaker. Other defects of the same atoms in the crystal, such as an interstitial guest beside a vacancy, weren't searched, and may be lower. The z axis is the plane's normal, so a slab's upper face is (0 0 0 1).", "method": "r²SCAN in VASP 6.6.1 (a patched build), on 16 sites that are 17.0 Å thick, in a cell of 2.70 × 4.68 Å, with about 12.5 Å of vacuum once they're apart. The learned potential PET-MAD ranked the plane's cuts, of which r²SCAN's lowest was taken, and searched the clean faces for a reconstruction in this cell. It then relaxed the guest from the faces' outermost Ru sites, and from each sort of Ru site in the crystal, in 22 relaxations. r²SCAN relaxed the lowest forms, and every value and structure here is DFT's. In the crystal the plane's lattice and the cell's lean were held, and its height relaxed on the coarser mesh, so the traction at no opening isn't quite zero. The guest was given no moment of its own in its relaxations. In the guest's relaxations, the host's own atoms were given moments only on a face whose clean form has some. Proposed forms in which a layer peels off, or a whole dense plane of a clean face slides onto other sites, were left out, since in a metastable crystal they begin another phase. The slab's middle, with 4 of its atoms, was held as in the crystal. The rest was relaxed on 50 k-points, and the energy is on 150 k-points, with Methfessel–Paxton smearing of 0.16 eV and, where its faces differ, a dipole correction. A relaxation had that only if the slab has a gap and its two vacuum levels differ by over 1 eV. The closed cell has the same points in the plane, and its cut was opened by lengthening its third vector, with fewer points along that as it opens, which can move the curve's tail by up to 3% of the work. All values are from plane waves to 600 eV and the PAW datasets Ru_sv_GW and Al. Stresses were corrected for the basis's Pulay stress. Moments, parallel on each face, were tried on any d elements among the atoms that lose bonds. A magnetic state is given if it's over 4 meV lower, so where moments are just setting in, a traction can be too high by a few per cent of the peak. PBEsol, RPBE and r²SCAN+rVV10 repeated the key energies, and the traction at r²SCAN's peak, as single points on its structures, strained to their own lattices, but for r²SCAN+rVV10, which is on r²SCAN's. The other functionals had the starting moments of r²SCAN's magnetic states, and tried no others. Bader's charges are from critic2. Neighbours are listed out to 3.22 Å, or to 1.22 times the nearest one's distance if that is more, and gaps are those on the k-mesh. There is no spin–orbit coupling, zero-point motion or temperature.", "known_errors": "On the cases calculated so far, the main method missed its check against published measurements, most of them taken from abstracts or at second hand: against solutes' measured enthalpies of segregation to elements' surfaces, the sign was right in 63 of 69. The size was off by 85% (0.33 eV) at the median of 30, and typically 1.7 times the measured one, and the order was right in 87% of the pairs whose measurements differ by over 30%. In a few tests, a finer k-mesh, a thicker slab or single points in a second code, our DFT code, moved a guest's change in the relaxed work by about 0.01 eV, or under 1% of its cell's work. A harder search of 9 random cases moved none by over 0.01 eV. Those forms are included, but a face, or a guest on a site, may have a lower one too. The changes in the rigid work and the traction depend far more on the guest's form, and on how it lies to the cut: with N in AlN, two equally low forms give the first as 0.0 and −1.0 eV. ", "doubts": ["Some of these results are doubtful; see the notes after them."], "change_in_the_relaxed_work_eV_per_guest": {"r2SCAN": -0.81, "PBEsol": -0.88, "RPBE": -0.72, "r2SCAN+rVV10": -0.89}, "agreement_on_that_change": "The methods agree on the sign. They span 0.17 eV, or 21% of their mean size.", "change_in_the_relaxed_work_percent": {"r2SCAN": -17.8, "PBEsol": -18.4, "RPBE": -18.2, "r2SCAN+rVV10": -17.2}, "change_in_the_rigid_work_eV_per_guest": {"r2SCAN": -0.89, "PBEsol": -0.95, "RPBE": -0.78, "r2SCAN+rVV10": -0.99}, "change_in_the_peak_traction_percent": {"r2SCAN": -14.9, "PBEsol": -16.3, "RPBE": -15.3, "r2SCAN+rVV10": -15.3}, "agreement_on_the_traction's_change": "The methods agree on the sign. They span 1.4 percentage points, or 9% of their mean size.", "relaxed_work_of_separation_J_per_m2": {"with_guests": {"r2SCAN": 4.72, "PBEsol": 4.99, "RPBE": 3.98, "r2SCAN+rVV10": 5.4}, "clean": {"r2SCAN": 5.74, "PBEsol": 6.12, "RPBE": 4.87, "r2SCAN+rVV10": 6.53}}, "peak_traction_GPa": {"with_guests": {"r2SCAN": 33.7, "PBEsol": 35.2, "RPBE": 29.6, "r2SCAN+rVV10": 35.6}, "clean": {"r2SCAN": 39.6, "PBEsol": 42.1, "RPBE": 34.9, "r2SCAN+rVV10": 42.0}}, "cut": {"bonds_broken_in_the_cell": "6 Ru–Ru of 2.64 Å", "outermost_atoms": "2 Ru on both faces", "gap_between_its_atomic_planes_ang": 2.13}, "perfect_crystal_r2SCAN": {"space_group": "P6_3/mmc (194)", "conventional_cell_to_which_the_indices_refer": {"a_ang": 2.704, "c_ang": 4.26, "gamma": 120.0}, "atoms": [{"element": "Ru", "neighbours_ang": "6 Ru at 2.641, 6 Ru at 2.704", "bader_charge_e": 0.0}]}, "guest_in_the_crystal_r2SCAN": {"distance_from_the_cut's_middle_ang": 1.09, "neighbours_ang": "6 Ru at 2.673, 2 Al at 2.704, 2 Ru at 2.724, 2 Ru at 2.737", "bader_charge_e": 1.91, "expansion_along_the_normal_on_the_coarser_mesh_ang": 0.02, "that_on_the_finer_mesh_estimated_from_its_remaining_stress_ang": 0.06, "starts_on_the_coarser_mesh": [{"start": "one of the search's", "ended": "as the one given"}], "structure": {"cell_ang": [[2.704, 0.0, 0.0], [0.0, 4.684, 0.0], [0.0, 0.0, 17.061]], "atoms_ang": ["Ru -1.352 -0.790 1.101", "Ru -1.352 0.767 3.209", "Ru -1.352 -0.788 5.328", "Ru -1.352 0.766 7.464", "Ru -1.352 -0.788 9.601", "Ru -1.352 0.767 11.720", "Ru -1.352 -0.790 13.827", "Ru 0.000 1.564 1.131", "Ru 0.000 3.113 3.228", "Ru 0.000 1.550 5.347", "Ru 0.000 3.116 7.464", "Ru 0.000 1.550 9.581", "Ru 0.000 3.113 11.701", "Ru 0.000 1.564 13.798", "Ru 0.000 3.163 15.995", "Al -1.352 0.859 15.995"]}}, "guest_on_a_face_r2SCAN": {"face": "upper", "height_over_the_host's_outermost_atom_ang": 0.02, "neighbours_ang": "1 Ru at 2.655, 2 Ru at 2.679, 2 Al at 2.704, 2 Ru at 2.711, 2 Ru at 2.730", "bader_charge_e": 1.42, "work_function_eV": {"upper_face": 4.65, "lower_face": 4.99}, "starts_on_the_coarser_mesh": [{"start": "one of the search's", "ended": "as the one given"}], "structure": {"cell_ang": [[2.704, 0.0, 0.0], [0.0, 4.684, 0.0], [0.0, 0.0, 27.4]], "atoms_ang": ["Ru -1.351 -0.778 6.338", "Ru -1.351 0.784 8.383", "Ru -1.351 -0.778 10.513", "Ru -1.351 0.781 12.641", "Ru -1.351 -0.781 14.771", "Ru -1.351 0.771 16.894", "Ru -1.351 -0.781 19.018", "Ru 0.001 1.571 6.335", "Ru 0.001 3.127 8.370", "Ru 0.001 1.573 10.508", "Ru 0.001 3.123 12.641", "Ru 0.001 1.561 14.771", "Ru 0.001 3.125 16.868", "Ru 0.001 1.607 18.963", "Ru 0.001 3.096 21.140", "Al -1.351 0.783 21.164"]}}, "clean_slab_r2SCAN": {"work_function_eV": 4.99, "largest_move_from_the_crystal's_sites_ang": 0.09}, "rigid_opening_with_guests_r2SCAN": {"columns": ["opening_ang", "energy_J_per_m2", "traction_GPa", "largest_moment_muB"], "rows": ["0 | 0.0 | 0.14 | –", "0.25 | 0.397 | 27.1 | –", "0.45 | 1.01 | 33.2 | 0.37", "0.54 | 1.31 | 33.7 | 0.41", "0.65 | 1.676 | 33.1 | 0.44", "0.9 | 2.446 | 28.2 | 0.48", "1.4 | 3.544 | 16.6 | 0.49", "2.2 | 4.38 | 6.04 | 0.51", "apart | 4.79 | – | 0.53"]}, "rigid_opening_clean_r2SCAN": {"columns": ["opening_ang", "energy_J_per_m2", "traction_GPa"], "rows": ["0 | 0.0 | 0.14", "0.25 | 0.514 | 33.9", "0.45 | 1.261 | 39.5", "0.5 | 1.456 | 39.6", "0.65 | 2.04 | 38.6", "0.9 | 2.95 | 34.0", "1.4 | 4.333 | 21.6", "2.2 | 5.42 | 7.55", "apart | 5.915 | –"]}, "notes_on_the_results": {"doubts": ["From either of two starts, a single point for PBEsol's value kept under half the moments of the state that it repeats, so it may be another magnetic state's.", "From either of two starts, a single point for RPBE's value kept under half the moments of the state that it repeats, so it may be another magnetic state's.", "r²SCAN gave the host's atoms at the faces moments of up to 0.53 μB, though the crystal isn't a magnet. It tends to overstate metals' magnetism."]}, "run_times": ["r²SCAN relaxation of the crystal, in VASP (2 atoms): 491 s on 16 vCPUs (AMD EPYC).", "a search of cuts and their faces on the learned potential PET-MAD (8 atoms): 147 s on 16 vCPUs (AMD EPYC).", "r²SCAN relaxation of a slab, in VASP, 3 runs (8 to 16 atoms): 353 to 1,498 s each on 16 vCPUs (AMD EPYC).", "r²SCAN trial of moments, in VASP, 2 runs (8 to 16 atoms): 485 to 1,226 s each on 16 vCPUs (AMD EPYC, Intel Xeon).", "r²SCAN relaxation of a slab, from a shake, in VASP, 2 runs (8 to 16 atoms): 817 to 2,263 s each on 16 vCPUs (AMD EPYC, Intel Xeon).", "a search of faces in a wider cell on the learned potential PET-MAD (16 atoms): 81 s on 16 vCPUs (Intel Xeon).", "a search of a guest's sites on the learned potential PET-MAD (16 atoms): 87 s on 16 vCPUs (AMD EPYC).", "r²SCAN single point of the closed cell, in VASP, 3 runs (16 atoms): 459 to 858 s each on 16 vCPUs (AMD EPYC).", "r²SCAN single point of a slab, in VASP, 4 runs (16 atoms): 1,369 to 4,224 s each on 16 vCPUs (AMD EPYC).", "r²SCAN single point of a partly opened cut, in VASP, 14 runs (16 atoms): 804 to 4,417 s each on 16 vCPUs (AMD EPYC, Intel Xeon).", "PBEsol relaxation of the crystal, in VASP (2 atoms): 73 s on 16 vCPUs (AMD EPYC).", "PBEsol single point of the closed cell, in VASP, 2 runs (16 atoms): 619 to 629 s each on 16 vCPUs (AMD EPYC).", "PBEsol single point of a slab, in VASP, 5 runs (16 atoms): 465 to 1,548 s each on 16 vCPUs (AMD EPYC, Intel Xeon).", "PBEsol single point of a partly opened cut, in VASP, 3 runs (16 atoms): 540 to 2,453 s each on 16 vCPUs (AMD EPYC, Intel Xeon).", "RPBE relaxation of the crystal, in VASP (2 atoms): 80 s on 16 vCPUs (AMD EPYC).", "RPBE single point of the closed cell, in VASP, 2 runs (16 atoms): 400 to 473 s each on 16 vCPUs (Intel Xeon).", "RPBE single point of a slab, in VASP, 5 runs (16 atoms): 535 to 2,678 s each on 16 vCPUs (AMD EPYC, Intel Xeon).", "RPBE single point of a partly opened cut, in VASP, 3 runs (16 atoms): 650 to 2,264 s each on 16 vCPUs (AMD EPYC).", "r²SCAN+rVV10 single point of the closed cell, in VASP, 2 runs (16 atoms): 591 to 1,015 s each on 16 vCPUs (AMD EPYC).", "r²SCAN+rVV10 single point of a slab, in VASP, 4 runs (16 atoms): 740 to 3,395 s each on 16 vCPUs (AMD EPYC, Intel Xeon).", "r²SCAN+rVV10 single point of a partly opened cut, in VASP, 2 runs (16 atoms): 1,207 to 2,754 s each on 16 vCPUs (AMD EPYC, Intel Xeon).", "r²SCAN relaxation of the crystal with its guest, in VASP (16 atoms): 1,846 s on 16 vCPUs (AMD EPYC)."]}